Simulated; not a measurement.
{"series": "Pairs of Si on a site of Hf with a defect on a site of O in polar orthorhombic HfO2, at the charge +2", "what_changes": "the partner", "about": "These values are gathered from the members' own records, and the series may have further members that aren't given here. A pair of members is compared in the methods that have both. The methods disagree on it if two put it in opposite orders, each by more than any stated margin, and it's otherwise too close to tell if one is within that margin. Signs are counted likewise. A percentage is null where the mean size is within the margin. Agreement between methods doesn't show that they're right.", "quantities": [{"quantity": "the relaxation volume with the Fermi level tied to the conduction band's edge, in Å³", "methods_and_checks": ["Plane-wave PAW DFT, from supercells' stresses, with each method on its own lattice. Against measurements, and as a share of their mean size, HSE06 missed the volumes of 12 dopants in Si, Ge, GaAs and diamond by 20% on average, the pressure shifts of 16 levels in Si, Ge, GaAs and InP by 19%, and the traceless dipoles of 6 defects in Si and diamond by 26%, with every clear sign right. Most of those levels' shifts are largely the band's own. No other host was checked, and so no oxide or nitride."], "members": [{"member": "C on a site of O", "HSE06": 3.7, "DD-r²SCAN": 3.1, "r²SCAN": 3.4}, {"member": "a vacancy of O", "HSE06": 0.6, "DD-r²SCAN": 0.8, "r²SCAN": 1.1}], "agreement": {"margin": 0.7, "all methods": {"on_each_member's_sign": {"agree": 1, "disagree": 0, "too_close_to_tell": 1}, "on_each_pair's_order": {"agree": 1, "disagree": 0}}, "DD-r²SCAN against HSE06": {"on_each_member's_sign": {"agree": 1, "disagree": 0, "too_close_to_tell": 1}, "on_each_pair's_order": {"agree": 1, "disagree": 0}, "mean_difference": -0.2, "mean_absolute_difference_as_percent_of_the_mean_size": 18.6, "mean_absolute_difference_in_changes_between_members_as_percent_of_their_mean_size": 25.8}, "r²SCAN against HSE06": {"on_each_member's_sign": {"agree": 1, "disagree": 0, "too_close_to_tell": 1}, "on_each_pair's_order": {"agree": 1, "disagree": 0}, "mean_difference": 0.1, "mean_absolute_difference_as_percent_of_the_mean_size": 18.6, "mean_absolute_difference_in_changes_between_members_as_percent_of_their_mean_size": 25.8}}}]}